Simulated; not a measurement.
{"material": "C2/c Y₂SiO₅(11-1) on P4₁2₁2 TeO₂(100)", "family": "junctions of semiconductors and insulators", "design": {"substrate": "TeO2", "film": "Y2SiO5", "fit": 1}, "method": "One abrupt interface between two stoichiometric slabs in vacuum, at 0 K, with the film strained to the substrate. Indices are on the axes of each space group's standard setting. Each crystal was relaxed beforehand in r²SCAN+rVV10 in VASP. The learned potential PET-MAD ranked its faces and endings, and with D3 chose the arrangement, and but for magnetic metals and some other magnets set the film's thinning and inner displacements and each slab's far face, which DFT holds as they are. r²SCAN+rVV10 in our DFT code (PAW, 480 eV, dipole correction) relaxed up to 6 Å on each side of the interface, and the same atoms of each slab alone, for up to three pairs of endings. The values are those of the pair with the highest work of separation less the cost of its two cuts, which is the potential's less what the bare slabs gain in DFT. Band edges are those of the unstrained bulk crystals in HSE06, plus any spin–orbit shift from r²SCAN in VASP, lined up by the atoms' potentials in each slab's middle, and followed to the interface along any field there.", "check_against_measurements": {"summary": "The valence offsets were compared with published measurements on 103 pairs, whatever face was measured, and the conduction offsets on 40, many of them derived from measured gaps. They were 0.91 and 0.93 eV off (root mean square). Half of the valence offsets were within 0.38 eV, but 19 missed by over 1 eV, and the worst by 3.9 eV. Sorted afterwards, those with a face that is said to be made neutral by a partly filled plane, or with a warning of a field, did no better than predicting no change, and those with a gap of over 6 eV were about 1.2 eV off. The work and the dipole are unchecked. About a fifth of the library was added after this comparison: most of its magnets, ordered alloys and semimetals, every crystal of over 24 atoms, and those with Pr, Nd or a noble gas.", "properties": {"valence offset": {"bar": "missed, with a mean error in a change of 0.92 eV, against a bar of 0.35 and 1.76 for predicting no change", "least_change_taken_as_resolved": "0.95 eV"}, "conduction offset": {"bar": "missed, with a mean error in a change of 0.70 eV, against a bar of 0.35 and 1.42 for predicting no change", "least_change_taken_as_resolved": "0.95 eV"}}}, "known_limit": "Our DFT code often warns that a k-mesh, which is shifted off Γ, lacks the crystal's symmetry. For 107 bulk crystals with that warning, the HSE06 gaps were within 0.1 eV of VASP's. Its effect on the slabs is untested.", "warnings": ["Only those faces of Y₂SiO₅ that have small cells were tried, so it may have one of lower energy.", "Nothing tests how far the two crystals would react in time, or whether this interface could be grown. Other faces, endings or oxygen contents can give very different values."], "caution": "Some of these results are doubtful; see the notes after them.", "substrate": {"formula": "TeO2", "space_group": "P4_12_12", "lattice_lengths_A": [4.776, 4.776, 7.6], "face": "(100)", "cells_in_the_ending": 1, "outer_planes_before_relaxing": "Te, O at 0.5 Å, O₂ at 1.1 Å, O at 1.6 Å (the cut goes through a plane of Te₂, and leaves it partly filled, with Te)", "on_the_relaxed_bare_face": "each element's outermost atom lies at a depth of 0.0 Å for Te and 0.2 Å for O", "hse06_gap_eV": 4.13, "r2scan_rvv10_gap_without_spin_orbit_coupling_eV": 3.46, "spin_orbit_coupling_included": true, "bare_ionisation_energy_eV": 6.54, "bare_electron_affinity_eV": 2.41}, "film": {"formula": "Y2SiO5", "space_group": "C2/c", "lattice_lengths_A": [14.412, 6.704, 10.377], "face": "(11-1)", "cells_in_the_ending": 1, "outer_planes_before_relaxing": "YO₂, YSiO₃ at 0.9 Å, Y₂O at 1.6 Å, O₂ at 2.1 Å (the cut goes through a plane of YO₃, and leaves it partly filled, with YO₂)", "on_the_relaxed_bare_face": "each element's outermost atom lies at a depth of 0.0 Å for O, 0.4 Å for Y and 1.1 Å for Si", "note": "The lattice lengths are the unstrained crystal's, and the bare levels the strained film's.", "hse06_gap_eV": 6.56, "r2scan_rvv10_gap_without_spin_orbit_coupling_eV": 5.42, "spin_orbit_coupling_included": true, "bare_ionisation_energy_eV": 6.91, "bare_electron_affinity_eV": 0.35}, "fit": "1 cell of Y₂SiO₅(11-1) on 2 of TeO₂(100), with [1-10] along [001], in 72.6 Å² and 224 atoms; the film is strained by +0.1% and −4.4% in the plane and +2.4% along its normal", "values": {"valence_offset_eV": -0.24, "conduction_offset_eV": 2.2, "work_of_separation_J_per_m2": 1.02, "shortest_distance_across_A": 2.06, "interface_dipole_eV": 0.14, "alignment": "straddling (type I), with the lower conduction edge in TeO₂ and the higher valence edge in TeO₂"}, "standard_errors": {}, "definitions": {"valence_offset_eV": "The film's valence edge less the substrate's.", "conduction_offset_eV": "The film's conduction edge less the substrate's.", "work_of_separation_J_per_m2": "The energy to part the interface into two relaxed slabs, with the film still strained.", "shortest_distance_across_A": "The shortest distance between an atom of the substrate and one of the film.", "interface_dipole_eV": "How far joining raises the film's levels against the substrate's, from where a common vacuum level puts them."}, "search": ["the learned potential PET-MAD, with D3's dispersion, relaxed 32 placings, and has a work of separation of 1.04 J/m² for this one", "TeO₂ ends, before relaxing and in one cell of its face, in Te, O at 0.5 Å, O₂ at 1.1 Å, O at 1.6 Å (the cut goes through a plane of Te₂, and leaves it partly filled, with Te)", "Y₂SiO₅ ends, before relaxing and in one cell of its face, in YO₂, YSiO₃ at 0.9 Å, Y₂O at 1.6 Å, O₂ at 2.1 Å (the cut goes through a plane of YO₃, and leaves it partly filled, with YO₂)"], "other_endings": [], "bonding": "shortest distance across 2.06 Å (O–Te, the film's atom first); contacts within 1.17 times their covalent radii and 0.7 Å of both atoms' shortest: O–Te 1.4 per nm² at 2.06 Å, Y–O 4.1 per nm² at 2.27–2.45 Å, Y–Te 1.4 per nm² at 3.52 Å", "structure": {"cell_A": [[0.0, 7.6, 0.0], [-9.552, 0.0, 0.0], [0.0, 0.0, 56.0]], "symbols": "Te O O O O Te Te O O O O Te Te O O O O Te Te O O O O Te Te O O O O Te Te O O O O Te Te O O O O Te Te O O O O Te Te O O O O Te Te O O O O Te Te O O O O Te Te O O O O Te Te O O O O Te Te O O O O Te Te O O O O Te Te O O O O Te O O Y O O Y O Si O Y Y O O O Si O O Si O O O Y Y O Si O Y O O Y O O O O Y O O Y O Si O Y Y O O O Si O O Si O O O Y Y O Si O Y O O Y O O O O Y O O Y O Si O Y Y O O O Si O O Si O O O Y Y O Si O Y O O Y O O O O Y O O Y O Si O Y Y O O O Si O O Si O O O Y Y O Si O Y O O Y O O", "substrate_atoms": 96, "positions_from_the_learned_potential_A": [[-0.1, 7.51, 6.78], [-1.59, 6.4, 6.96], [-3.12, 4.14, 7.76], [-0.72, 1.51, 7.52], [-3.89, 6.99, 8.34], [-2.53, 5.55, 8.74], [-2.3, 2.03, 8.99], [-1.15, 3.41, 9.58], [-4.05, 5.25, 10.18], [-1.66, 0.58, 10.08], [-3.53, 2.41, 10.64], [-4.66, 3.82, 11.24], [-0.13, 0.01, 11.4], [-1.26, 6.19, 11.95], [-3.04, 4.29, 12.5], [-0.66, 1.41, 12.58], [-3.62, 7.11, 13.08], [-2.5, 5.7, 13.63], [-2.28, 1.9, 13.85], [-1.16, 3.31, 14.39], [-4.12, 5.21, 14.89], [-1.73, 0.49, 14.97], [-3.54, 2.39, 15.47], [-4.67, 3.8, 16.02], [-0.11, 0.0, 16.23], [-1.23, 6.19, 16.78], [-3.04, 4.29, 17.28], [-0.66, 1.41, 17.36], [-3.62, 7.11, 17.86], [-2.5, 5.7, 18.4], [-2.28, 1.9, 18.62], [-1.16, 3.31, 19.17], [-4.12, 5.21, 19.67], [-1.73, 0.49, 19.75], [-3.5, 2.38, 20.32], [-4.61, 3.83, 20.87], [-0.11, 0.04, 21.01], [-1.11, 6.19, 21.66], [-3.04, 4.44, 22.09], [-0.77, 1.46, 22.06], [-3.46, 7.33, 22.47], [-2.54, 5.89, 23.28], [-2.26, 1.87, 23.46], [-0.72, 3.1, 23.91], [-4.3, 5.62, 24.29], [-1.84, 0.48, 24.54], [-3.04, 3.2, 25.17], [-4.64, 4.12, 25.44], [-4.88, 7.51, 6.78], [-6.37, 6.4, 6.96], [-7.9, 4.14, 7.76], [-5.49, 1.51, 7.52], [-8.67, 6.99, 8.34], [-7.31, 5.55, 8.74], [-7.08, 2.03, 8.99], [-5.93, 3.41, 9.58], [-8.83, 5.25, 10.18], [-6.43, 0.58, 10.08], [-8.31, 2.41, 10.64], [-9.44, 3.82, 11.24], [-4.91, 0.01, 11.4], [-6.03, 6.19, 11.95], [-7.82, 4.29, 12.5], [-5.43, 1.41, 12.58], [-8.4, 7.11, 13.08], [-7.27, 5.7, 13.63], [-7.05, 1.9, 13.85], [-5.93, 3.31, 14.39], [-8.9, 5.21, 14.89], [-6.51, 0.49, 14.97], [-8.32, 2.39, 15.47], [-9.44, 3.8, 16.02], [-4.88, 0.0, 16.23], [-6.01, 6.19, 16.78], [-7.82, 4.29, 17.28], [-5.43, 1.41, 17.36], [-8.4, 7.11, 17.86], [-7.27, 5.7, 18.4], [-7.05, 1.9, 18.62], [-5.93, 3.31, 19.17], [-8.9, 5.21, 19.67], [-6.51, 0.49, 19.75], [-8.29, 2.43, 20.32], [-9.47, 3.82, 20.82], [-4.84, 0.08, 20.96], [-5.93, 6.2, 21.65], [-7.95, 4.45, 22.25], [-5.48, 1.43, 22.09], [-8.29, 7.31, 22.67], [-7.16, 5.89, 23.15], [-6.91, 1.99, 23.52], [-5.63, 3.4, 23.7], [-9.27, 5.11, 25.55], [-6.27, 0.75, 24.74], [-7.83, 2.81, 25.36], [-0.1, 3.3, 25.7], [-1.3, 5.31, 49.22], [-6.32, 0.43, 48.97], [-3.34, 4.86, 48.83], [-8.88, 1.26, 48.07], [-8.5, 6.4, 48.45], [-1.13, 7.46, 48.29], [-4.98, 3.37, 48.32], [-7.66, 0.16, 48.14], [-3.38, 6.78, 48.07], [-9.39, 4.58, 47.7], [-4.74, 0.86, 47.54], [-2.39, 1.58, 47.39], [-2.52, 4.16, 46.98], [-7.42, 3.8, 47.05], [-5.8, 3.75, 46.96], [-7.07, 0.13, 46.57], [-0.93, 6.32, 46.44], [-1.99, 2.75, 46.35], [-0.41, 3.04, 46.13], [-5.57, 2.44, 45.99], [-5.23, 5.07, 46.21], [-3.16, 5.77, 45.52], [-7.98, 2.01, 45.58], [-4.37, 7.55, 45.44], [-0.32, 6.65, 44.95], [-2.65, 2.64, 44.87], [-6.39, 6.53, 44.86], [-0.1, 0.62, 44.76], [-8.52, 5.8, 44.72], [-4.55, 1.7, 44.13], [-1.48, 6.06, 43.98], [-6.62, 0.85, 43.87], [-8.49, 2.89, 43.57], [-4.05, 5.31, 43.43], [-1.05, 2.07, 43.3], [-6.58, 5.59, 42.74], [-5.48, 3.18, 42.74], [-8.71, 4.85, 42.65], [-2.95, 1.0, 42.64], [-5.23, 4.74, 42.47], [-1.14, 3.86, 42.08], [-7.15, 1.82, 41.96], [-2.37, 5.63, 41.87], [-0.24, 6.4, 41.48], [-0.08, 1.41, 41.37], [-5.14, 0.98, 41.16], [-3.53, 1.04, 41.12], [-4.69, 4.99, 40.94], [-8.05, 3.67, 40.79], [-9.21, 0.02, 40.62], [-7.6, 0.08, 40.58], [-3.11, 7.26, 40.37], [-2.95, 2.26, 40.25], [-0.82, 3.03, 39.86], [-5.59, 6.84, 39.77], [-2.05, 4.8, 39.65], [-7.51, 3.92, 39.26], [-0.24, 0.07, 39.1], [-4.03, 3.81, 39.08], [-7.25, 5.48, 38.99], [-6.16, 3.07, 39.0], [-2.14, 6.59, 38.43], [-8.69, 3.35, 38.31], [-4.25, 5.78, 38.17], [-6.11, 0.16, 37.84], [-1.66, 2.58, 37.7], [-8.22, 6.94, 37.57], [-4.19, 2.86, 37.01], [-3.1, 0.45, 37.01], [-6.33, 2.12, 36.93], [-0.56, 5.87, 36.91], [-2.84, 2.01, 36.74], [-8.3, 1.13, 36.35], [-4.76, 6.69, 36.23], [-9.53, 2.91, 36.14], [-7.41, 3.68, 35.76], [-7.24, 6.28, 35.64], [-2.76, 5.85, 35.43], [-1.14, 5.91, 35.39], [-2.31, 2.26, 35.21], [-5.66, 0.94, 35.07], [-6.83, 4.89, 34.89], [-5.21, 4.95, 34.85], [-0.72, 4.53, 34.64], [-0.56, 7.13, 34.52], [-7.98, 0.3, 34.14], [-3.2, 4.11, 34.04], [-9.21, 2.07, 33.93], [-5.12, 1.2, 33.54], [-7.4, 4.94, 33.37], [-1.64, 1.08, 33.35], [-4.87, 2.76, 33.26], [-3.77, 0.34, 33.27], [-9.3, 3.86, 32.71], [-6.3, 0.62, 32.58], [-1.86, 3.05, 32.44], [-3.73, 5.09, 32.14], [-8.88, 7.5, 32.04], [-5.8, 4.24, 31.9], [-1.84, 0.13, 31.26], [-0.72, 5.32, 31.28], [-3.99, 7.03, 31.16], [-7.69, 3.28, 31.16], [-0.47, 6.89, 31.06], [-6.02, 6.01, 30.6], [-2.36, 3.94, 30.43], [-7.22, 0.24, 30.43], [-5.12, 0.88, 29.82], [-4.83, 3.51, 30.03], [-0.37, 2.88, 29.94], [-8.35, 3.19, 29.67], [-9.4, 7.21, 29.58], [-3.41, 5.81, 29.39], [-4.56, 2.2, 29.07], [-2.94, 2.16, 29.01], [-7.78, 1.83, 28.97], [-7.97, 4.42, 28.69], [-5.74, 5.14, 28.58], [-0.98, 1.29, 28.43], [-6.93, 6.8, 27.88], [-2.63, 5.75, 27.95], [-5.32, 2.57, 27.68], [-9.16, 6.14, 27.57], [-1.9, 7.11, 27.57], [-1.45, 4.66, 28.11], [-7.0, 1.14, 26.94], [-3.93, 5.3, 27.02], [-9.11, 0.7, 26.88]], "relaxed_positions_A": [[-0.1, 7.51, 6.78], [-1.59, 6.4, 6.96], [-3.12, 4.14, 7.76], [-0.72, 1.51, 7.52], [-3.89, 6.99, 8.34], [-2.53, 5.55, 8.74], [-2.3, 2.03, 8.99], [-1.15, 3.41, 9.58], [-4.05, 5.25, 10.18], [-1.66, 0.58, 10.08], [-3.53, 2.41, 10.64], [-4.66, 3.82, 11.24], [-0.13, 0.01, 11.4], [-1.26, 6.19, 11.95], [-3.04, 4.29, 12.5], [-0.66, 1.41, 12.58], [-3.62, 7.11, 13.08], [-2.5, 5.7, 13.63], [-2.28, 1.9, 13.85], [-1.16, 3.31, 14.39], [-4.12, 5.21, 14.89], [-1.73, 0.49, 14.97], [-3.54, 2.39, 15.47], [-4.67, 3.8, 16.02], [-0.11, 0.0, 16.23], [-1.23, 6.19, 16.78], [-3.04, 4.29, 17.28], [-0.66, 1.41, 17.36], [-3.62, 7.11, 17.86], [-2.5, 5.7, 18.4], [-2.28, 1.9, 18.62], [-1.16, 3.31, 19.17], [-4.12, 5.21, 19.67], [-1.73, 0.49, 19.75], [-3.52, 2.38, 20.3], [-4.61, 3.83, 20.86], [-0.11, 0.04, 21.01], [-1.13, 6.19, 21.62], [-3.04, 4.42, 22.08], [-0.78, 1.44, 22.06], [-3.47, 7.31, 22.45], [-2.55, 5.87, 23.25], [-2.26, 1.88, 23.46], [-0.76, 3.11, 23.91], [-4.28, 5.59, 24.27], [-1.85, 0.49, 24.54], [-3.08, 3.14, 25.18], [-4.64, 4.12, 25.44], [-4.88, 7.51, 6.78], [-6.37, 6.4, 6.96], [-7.9, 4.14, 7.76], [-5.49, 1.51, 7.52], [-8.67, 6.99, 8.34], [-7.31, 5.55, 8.74], [-7.08, 2.03, 8.99], [-5.93, 3.41, 9.58], [-8.83, 5.25, 10.18], [-6.43, 0.58, 10.08], [-8.31, 2.41, 10.64], [-9.44, 3.82, 11.24], [-4.91, 0.01, 11.4], [-6.03, 6.19, 11.95], [-7.82, 4.29, 12.5], [-5.43, 1.41, 12.58], [-8.4, 7.11, 13.08], [-7.27, 5.7, 13.63], [-7.05, 1.9, 13.85], [-5.93, 3.31, 14.39], [-8.9, 5.21, 14.89], [-6.51, 0.49, 14.97], [-8.32, 2.39, 15.47], [-9.44, 3.8, 16.02], [-4.88, 0.0, 16.23], [-6.01, 6.19, 16.78], [-7.82, 4.29, 17.28], [-5.43, 1.41, 17.36], [-8.4, 7.11, 17.86], [-7.27, 5.7, 18.4], [-7.05, 1.9, 18.62], [-5.93, 3.31, 19.17], [-8.9, 5.21, 19.67], [-6.51, 0.49, 19.75], [-8.29, 2.44, 20.31], [-9.46, 3.82, 20.81], [-4.85, 0.06, 20.96], [-5.94, 6.2, 21.66], [-7.94, 4.45, 22.24], [-5.47, 1.41, 22.08], [-8.33, 7.27, 22.68], [-7.17, 5.88, 23.15], [-6.91, 1.98, 23.5], [-5.63, 3.36, 23.72], [-9.23, 5.1, 25.53], [-6.3, 0.7, 24.7], [-7.85, 2.78, 25.33], [-0.09, 3.3, 25.69], [-1.3, 5.31, 49.2], [-6.31, 0.43, 48.95], [-3.33, 4.86, 48.82], [-8.87, 1.27, 48.06], [-8.5, 6.41, 48.43], [-1.12, 7.46, 48.27], [-4.98, 3.37, 48.3], [-7.65, 0.16, 48.12], [-3.37, 6.78, 48.05], [-9.39, 4.58, 47.68], [-4.73, 0.86, 47.52], [-2.38, 1.58, 47.37], [-2.51, 4.16, 46.96], [-7.41, 3.8, 47.03], [-5.79, 3.75, 46.94], [-7.07, 0.13, 46.56], [-0.92, 6.32, 46.42], [-1.98, 2.75, 46.33], [-0.4, 3.04, 46.11], [-5.56, 2.44, 45.97], [-5.22, 5.07, 46.19], [-3.16, 5.77, 45.5], [-7.97, 2.01, 45.56], [-4.37, 7.55, 45.42], [-0.31, 6.65, 44.93], [-2.64, 2.64, 44.85], [-6.38, 6.53, 44.84], [-0.09, 0.62, 44.74], [-8.51, 5.8, 44.7], [-4.55, 1.7, 44.11], [-1.47, 6.06, 43.96], [-6.62, 0.86, 43.85], [-8.49, 2.89, 43.55], [-4.04, 5.31, 43.41], [-1.04, 2.07, 43.28], [-6.57, 5.59, 42.72], [-5.48, 3.18, 42.72], [-8.7, 4.85, 42.64], [-2.94, 1.0, 42.62], [-5.22, 4.74, 42.45], [-1.13, 3.86, 42.06], [-7.14, 1.82, 41.94], [-2.36, 5.64, 41.85], [-0.24, 6.41, 41.46], [-0.07, 1.41, 41.35], [-5.14, 0.98, 41.14], [-3.52, 1.04, 41.1], [-4.68, 4.99, 40.92], [-8.04, 3.67, 40.78], [-9.21, 0.02, 40.6], [-7.59, 0.08, 40.56], [-3.1, 7.26, 40.35], [-2.94, 2.26, 40.23], [-0.81, 3.03, 39.84], [-5.58, 6.84, 39.75], [-2.04, 4.8, 39.64], [-7.5, 3.93, 39.25], [-0.23, 0.07, 39.08], [-4.02, 3.81, 39.06], [-7.25, 5.49, 38.97], [-6.15, 3.07, 38.98], [-2.13, 6.59, 38.42], [-8.68, 3.35, 38.29], [-4.24, 5.78, 38.15], [-6.1, 0.16, 37.82], [-1.66, 2.58, 37.68], [-8.21, 6.94, 37.56], [-4.18, 2.86, 36.99], [-3.09, 0.45, 37.0], [-6.32, 2.12, 36.91], [-0.55, 5.87, 36.89], [-2.83, 2.01, 36.72], [-8.3, 1.13, 36.33], [-4.76, 6.7, 36.22], [-9.53, 2.91, 36.13], [-7.4, 3.68, 35.74], [-7.24, 6.28, 35.62], [-2.75, 5.86, 35.41], [-1.13, 5.91, 35.37], [-2.3, 2.26, 35.2], [-5.65, 0.95, 35.05], [-6.82, 4.89, 34.87], [-5.2, 4.95, 34.83], [-0.71, 4.53, 34.62], [-0.55, 7.13, 34.51], [-7.98, 0.3, 34.12], [-3.19, 4.11, 34.03], [-9.21, 2.07, 33.91], [-5.12, 1.2, 33.52], [-7.4, 4.94, 33.35], [-1.63, 1.08, 33.33], [-4.86, 2.76, 33.24], [-3.77, 0.34, 33.25], [-9.29, 3.86, 32.69], [-6.3, 0.62, 32.56], [-1.85, 3.05, 32.42], [-3.72, 5.09, 32.11], [-8.87, 7.49, 32.03], [-5.8, 4.25, 31.89], [-1.83, 0.14, 31.21], [-0.72, 5.32, 31.27], [-3.97, 7.03, 31.14], [-7.67, 3.27, 31.14], [-0.46, 6.88, 31.04], [-6.01, 6.02, 30.57], [-2.36, 3.93, 30.43], [-7.2, 0.26, 30.45], [-5.1, 0.86, 29.77], [-4.83, 3.49, 30.02], [-0.36, 2.88, 29.92], [-8.33, 3.18, 29.65], [-9.37, 7.2, 29.56], [-3.4, 5.79, 29.37], [-4.55, 2.2, 29.04], [-2.93, 2.17, 28.99], [-7.76, 1.82, 28.96], [-7.94, 4.42, 28.67], [-5.72, 5.14, 28.57], [-0.97, 1.28, 28.43], [-6.9, 6.77, 27.8], [-2.6, 5.73, 27.93], [-5.31, 2.57, 27.64], [-9.13, 6.14, 27.55], [-1.89, 7.11, 27.56], [-1.41, 4.65, 28.07], [-6.98, 1.13, 26.91], [-3.89, 5.27, 26.98], [-9.1, 0.69, 26.88]], "largest_force_eV_per_A": 0.056}, "notes_on_the_results": {"warnings": ["TeO₂'s bare levels, and so the dipole, are those of its partly filled plane, and may be far from a real surface's. So may the line-up, where the crystals hardly bond.", "Y₂SiO₅'s bare levels, and so the dipole, are those of its partly filled plane, and may be far from a real surface's. So may the line-up, where the crystals hardly bond.", "The crystals have begun to react or mix, and the values include that. These atoms have lost at least half of their shortest bonds to their own crystal, and are bonded to the other: 1 O of TeO₂ (from Te to Y)."]}, "run_times": ["structure search with the learned potential PET-MAD and D3 (224 atoms): 943 s on 16 vCPUs (AMD EPYC).", "r²SCAN+rVV10 potentials and edges of a bulk crystal in our DFT code, 2 runs (12 to 32 atoms): 5 to 22 s each on 16 vCPUs (AMD EPYC, Intel Xeon).", "HSE06 band edges of a bulk crystal in our DFT code (12 atoms): 10 s on 16 vCPUs (AMD EPYC).", "HSE06 band edges of a bulk crystal in our DFT code (32 atoms): 7 s on 60 vCPUs (AMD EPYC).", "r²SCAN+rVV10 relaxation of a slab in our DFT code, 3 runs (96 to 224 atoms): 50 to 692 s each on 16 vCPUs (AMD EPYC).", "r²SCAN+rVV10 single point of a slab in our DFT code, 3 runs (96 to 224 atoms): 60 to 452 s each on 16 vCPUs (AMD EPYC, Intel Xeon)."]}